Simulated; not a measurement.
{"series": "On fluorides and fluorinated surfaces, a metal atom takes 2 PMe₃", "what_changes": "the surface", "about": "These values are gathered from the members' own records, and the series may have further members that aren't given here. A pair of members is compared in the methods that have both. The methods disagree on it if two put it in opposite orders, each by more than any stated margin, and it's otherwise too close to tell if one is within that margin. Signs are counted likewise. A percentage is null where the mean size is within the margin. Agreement between methods doesn't show that they're right.", "quantities": [{"quantity": "the energy to take up the last ligand, in eV", "methods_and_checks": ["A model of a step in thermal atomic layer etching. Materials and reagents are varied systematically, so this pair needn't be a known or workable etch. Each value is the energy of its equation's right side less the left, so a large positive one is a very unfavourable step. What isn't in square brackets is a gas. Each gas is the one written molecule, though some would condense or form dimers, as those of Al and Ga do strongly. Plane-wave PAW DFT, with no zero-point terms. Learned potentials proposed the structures, r²SCAN+rVV10 converged them, and any other method is a single point on those. RPBE has no dispersion term, so can put a state that dispersion binds, as it does a large adsorbed molecule, far too high. This sort of step hasn't been checked against measurements on surfaces. With two or more ligands on the atom, one search alone can miss a far lower form. "], "members": [{"member": "BaF₂(111)", "note": "One of its states wasn't found as a sound minimum, though it may have one."}, {"member": "CaF₂(111)", "note": "One of its states wasn't found as a sound minimum, though it may have one."}, {"member": "GaF₃(01-12) at its fivefold site", "note": "One of its states wasn't found as a sound minimum, though it may have one."}, {"member": "GaF₃(01-12) with one added GaF₃ unit", "note": "[Ga with 1 PMe₃] + PMe₃ → [Ga with 2 PMe₃]. With 2 PMe₃, the Ga atom has moved 2.1 Å from its site, and is already partly removed. PMe₃ is trimethylphosphine. By a learned potential, the surface with 2 PMe₃ on its Ga atom is metastable by about 1.6 eV.", "r²SCAN+rVV10": -1.57, "HSE06-D3(BJ)": -1.56, "rev-vdW-DF2": -1.42, "RPBE": -0.6, "ωB97M-V": -1.47}, {"member": "HfF₄(100)", "note": "[Hf with 1 PMe₃] + PMe₃ → [Hf with 2 PMe₃]. PMe₃ is trimethylphosphine. By a learned potential, the surface with 2 PMe₃ on its Hf atom is metastable by about 0.7 eV.", "HSE06-D3(BJ)": -0.28, "ωB97M-V": -0.59}, {"member": "HfF₄(100) with one added HfF₄ unit", "note": "[Hf with 1 PMe₃] + PMe₃ → [Hf with 2 PMe₃]. It starts from a rebuilt surface, 0.09 eV below the prepared one in r²SCAN+rVV10, in which the Hf atom has 6 F as neighbours. HSE06-D3(BJ), rev-vdW-DF2 and above all RPBE put the prepared surface below the rebuilt one, which shifts their values wherever only one side is rebuilt. With 2 PMe₃, 1 of the surface's own F has gone to a new site, and that state's energy includes this, on which the methods can differ much. PMe₃ is trimethylphosphine. By a learned potential, the surface with 2 PMe₃ on its Hf atom is metastable by about 0.8 eV.", "r²SCAN+rVV10": -1.21, "HSE06-D3(BJ)": -1.28, "rev-vdW-DF2": -1.12, "RPBE": -0.43, "ωB97M-V": -1.18}, {"member": "InF₃(01-12)", "note": "One of its states wasn't found as a sound minimum, though it may have one."}, {"member": "LaF₃(0001)", "note": "One of its states wasn't found as a sound minimum, though it may have one."}, {"member": "LiF(100)", "note": "One of its states wasn't found as a sound minimum, though it may have one."}, {"member": "MgF₂(110)", "note": "One of its states wasn't found as a sound minimum, though it may have one."}, {"member": "NiF₂(110)", "note": "[Ni with 1 PMe₃] + PMe₃ → [Ni with 2 PMe₃]. In r²SCAN+rVV10 another spin of the surface lies within 0.3 eV, which the other methods didn't calculate and may prefer. PMe₃ is trimethylphosphine. HSE06-D3(BJ) and rev-vdW-DF2 are less sure here.", "r²SCAN+rVV10": -0.07, "HSE06-D3(BJ)": 0.0, "ωB97M-V": -0.01}, {"member": "ScF₃(100) at its fivefold site", "note": "[Sc with 1 PMe₃] + PMe₃ → [Sc with 2 PMe₃]. With 2 PMe₃, the Sc atom has moved 2.8 Å from its site. In r²SCAN+rVV10 the last PMe₃'s uptake costs energy. Only forms that hold it on this Sc atom were counted, so that state may be a forced one, whose energy includes the cost of opening the site, or a lower form was missed. PMe₃ is trimethylphosphine. By a learned potential, the surface with 2 PMe₃ on its Sc atom is metastable by about 2.4 eV. Its own record lists a doubt.", "r²SCAN+rVV10": 0.34, "HSE06-D3(BJ)": 0.88, "rev-vdW-DF2": 0.77, "RPBE": 2.41, "ωB97M-V": 0.55}, {"member": "ScF₃(100) at its sixfold site", "note": "[Sc with 1 PMe₃] + PMe₃ → [Sc with 2 PMe₃]. With 1 PMe₃, 1 of the surface's own F has gone to a new site, and that state's energy includes this, on which the methods can differ much. With 2 PMe₃, 1 of the surface's own F has gone to a new site, and that state's energy includes this, on which the methods can differ much. PMe₃ is trimethylphosphine. By a learned potential, the surface with 2 PMe₃ on its Sc atom is metastable by about 1.3 eV. Its own record lists a doubt.", "HSE06-D3(BJ)": -0.47, "rev-vdW-DF2": -0.27, "RPBE": 1.04, "ωB97M-V": -0.49}, {"member": "SnF₄(001)", "note": "[Sn with 1 PMe₃] + PMe₃ → [Sn with 2 PMe₃]. With 2 PMe₃, the Sn atom has moved 2.9 Å from its site, and is already partly removed. In r²SCAN+rVV10 the last PMe₃'s uptake costs energy. Only forms that hold it on this Sn atom were counted, so that state may be a forced one, whose energy includes the cost of opening the site, or a lower form was missed. The bonds that tie the atom to the surface fall from 5 to 2. PMe₃ is trimethylphosphine. By a learned potential, the surface with 2 PMe₃ on its Sn atom is metastable by about 2.8 eV.", "HSE06-D3(BJ)": 0.1, "RPBE": 0.42, "ωB97M-V": 0.3}, {"member": "SrF₂(111)", "note": "One of its states wasn't found as a sound minimum, though it may have one."}, {"member": "YF₃(010)", "note": "One of its states wasn't found as a sound minimum, though it may have one."}, {"member": "ZnF₂(110)", "note": "[Zn with 1 PMe₃] + PMe₃ → [Zn with 2 PMe₃]. PMe₃ is trimethylphosphine. By a learned potential, the surface with 2 PMe₃ on its Zn atom is metastable by about 1.8 eV.", "r²SCAN+rVV10": -0.12, "rev-vdW-DF2": -0.22}, {"member": "ZnF₂(110) with one added ZnF₂ unit", "note": "[Zn with 1 PMe₃] + PMe₃ → [Zn with 2 PMe₃]. PMe₃ is trimethylphosphine. By a learned potential, the surface with 2 PMe₃ on its Zn atom is metastable by about 0.6 eV.", "r²SCAN+rVV10": -1.12, "HSE06-D3(BJ)": -1.23, "RPBE": -0.59, "ωB97M-V": -1.04}, {"member": "amorphous AlF₃", "note": "[Al with 1 PMe₃] + PMe₃ → [Al with 2 PMe₃]. With 1 PMe₃, 1 of the surface's own F has gone to a new site, and that state's energy includes this, on which the methods can differ much. With 2 PMe₃, 1 of the surface's own F has gone to a new site, and that state's energy includes this, on which the methods can differ much. PMe₃ is trimethylphosphine. By a learned potential, the surface with 1 PMe₃ on its Al atom is metastable by about 0.7 eV. Its own record lists a doubt.", "r²SCAN+rVV10": -0.88, "HSE06-D3(BJ)": -0.93, "rev-vdW-DF2": -0.79, "RPBE": 0.1, "ωB97M-V": -0.86}, {"member": "amorphous AlOF", "note": "[Al with 1 PMe₃] + PMe₃ → [Al with 2 PMe₃]. It starts from a rebuilt surface, 0.21 eV below the prepared one in r²SCAN+rVV10, in which the Al atom has 4 F and 2 O as neighbours. An O and an F have also traded sites about 5 Å from that atom, which gives 0.05 eV of that gain. With 1 PMe₃, 1 of the surface's own O has changed site. That state's energy includes this, on which the methods can differ much. With 2 PMe₃, 2 of the surface's own O have changed site. That state's energy includes this, on which the methods can differ much. PMe₃ is trimethylphosphine. By a learned potential, the surface with 2 PMe₃ on its Al atom is metastable by about 1.8 eV. Its own record lists a doubt.", "r²SCAN+rVV10": 0.16, "HSE06-D3(BJ)": 0.1, "rev-vdW-DF2": 0.0, "RPBE": 0.41, "ωB97M-V": 0.19}, {"member": "amorphous Al₂O₃ with 7.2 F per nm²", "note": "[Al with 1 PMe₃] + PMe₃ → [Al with 2 PMe₃]. With 1 PMe₃, 1 of the surface's own F has gone to a new site, and that state's energy includes this, on which the methods can differ much. With 2 PMe₃, 1 of the surface's own F has gone to a new site, and that state's energy includes this, on which the methods can differ much. PMe₃ is trimethylphosphine. By a learned potential, the surface with 2 PMe₃ on its Al atom is metastable by about 0.6 eV. The whole face can rebuild to a lower form. Its own record lists a doubt.", "r²SCAN+rVV10": -0.23, "rev-vdW-DF2": -0.19, "RPBE": 0.74}, {"member": "amorphous GaF₃", "note": "[Ga with 1 PMe₃] + PMe₃ → [Ga with 2 PMe₃]. PMe₃ is trimethylphosphine. Its own record lists a doubt.", "r²SCAN+rVV10": -1.87, "HSE06-D3(BJ)": -1.71, "rev-vdW-DF2": -1.63, "RPBE": -0.23}, {"member": "amorphous HfF₄", "note": "[Hf with 1 PMe₃] + PMe₃ → [Hf with 2 PMe₃]. PMe₃ is trimethylphosphine. By a learned potential, the surface with 2 PMe₃ on its Hf atom is metastable by about 0.4 eV. Its own record lists a doubt.", "r²SCAN+rVV10": -0.53, "rev-vdW-DF2": -0.34, "RPBE": 0.84, "ωB97M-V": -0.52}, {"member": "amorphous HfOF₂", "note": "[Hf with 1 PMe₃] + PMe₃ → [Hf with 2 PMe₃]. It starts from a rebuilt surface, 0.24 eV below the prepared one in r²SCAN+rVV10, in which the Hf atom has moved 2.1 Å and has 6 F and 1 O as neighbours. With 1 PMe₃, 1 of the surface's own F has gone to a new site, and that state's energy includes this, on which the methods can differ much. With 2 PMe₃, 1 of the surface's own F has gone to a new site, and that state's energy includes this, on which the methods can differ much. PMe₃ is trimethylphosphine. By a learned potential, the surface with 2 PMe₃ on its Hf atom is metastable by about 0.4 eV. Its own record lists a doubt.", "r²SCAN+rVV10": -0.95, "HSE06-D3(BJ)": -1.04, "rev-vdW-DF2": -0.8}, {"member": "amorphous HfO₂ with 6.7 F per nm²", "note": "[Hf with 1 PMe₃] + PMe₃ → [Hf with 2 PMe₃]. It starts from a rebuilt surface, 0.21 eV below the prepared one in r²SCAN+rVV10, in which the Hf atom has 5 F and 1 O as neighbours. An O and an F beside that atom have traded sites. With 1 PMe₃, 1 of the surface's own O has changed site. That state's energy includes this, on which the methods can differ much. PMe₃ is trimethylphosphine. By a learned potential, the surface with 2 PMe₃ on its Hf atom is metastable by about 0.5 eV. The whole face can rebuild to a lower form. Its own record lists a doubt.", "r²SCAN+rVV10": -0.67, "HSE06-D3(BJ)": -0.92, "rev-vdW-DF2": -0.74, "RPBE": -0.42, "ωB97M-V": -0.6}, {"member": "amorphous ZrF₄", "note": "[Zr with 1 PMe₃] + PMe₃ → [Zr with 2 PMe₃]. PMe₃ is trimethylphosphine. By a learned potential, the surface with 2 PMe₃ on its Zr atom is metastable by about 0.6 eV. Its own record lists a doubt.", "r²SCAN+rVV10": -0.97, "HSE06-D3(BJ)": -0.9, "rev-vdW-DF2": -0.69, "RPBE": 0.71, "ωB97M-V": -0.97}, {"member": "fluorinated bixbyite In₂O₃(111), with 3.4 F per nm²", "note": "One of its states wasn't found as a sound minimum, though it may have one."}, {"member": "fluorinated bixbyite Y₂O₃(111), with 3.1 F per nm²", "note": "One of its states wasn't found as a sound minimum, though it may have one."}, {"member": "fluorinated monoclinic HfO₂(-111), with 18.3 F per nm²", "note": "[Hf with 1 PMe₃] + PMe₃ → [Hf with 2 PMe₃]. It starts from a rebuilt surface, 1.19 eV below the prepared one in r²SCAN+rVV10, in which the Hf atom has already come out onto the surface, 6.3 Å from its site, and has 6 F as neighbours. An O and an F have also traded sites 8 Å from that atom, which gives 0.2 eV of that gain. With 1 PMe₃, 1 of the surface's own O has changed site. That state's energy includes this, on which the methods can differ much. With 1 PMe₃, the Hf atom has moved 6.6 Å from its place in the rebuilt surface. With 2 PMe₃, 1 of the surface's own O has changed site. That state's energy includes this, on which the methods can differ much. PMe₃ is trimethylphosphine. By a learned potential, the surface with 1 PMe₃ on its Hf atom is metastable by about 0.6 eV. The whole face can rebuild to a lower form. Its own record lists a doubt.", "r²SCAN+rVV10": -1.3, "HSE06-D3(BJ)": -1.37, "rev-vdW-DF2": -1.12, "RPBE": -0.38, "ωB97M-V": -1.2}, {"member": "fluorinated monoclinic ZrO₂(-111), with 18.0 F per nm²", "note": "One of its states wasn't found as a sound minimum, though it may have one."}, {"member": "fluorinated rutile SnO₂(110), with 9.3 F per nm²", "note": "One of its states wasn't found as a sound minimum, though it may have one."}, {"member": "fluorinated wurtzite ZnO(10-10), with 11.9 F per nm²", "note": "[Zn with 1 PMe₃] + PMe₃ → [Zn with 2 PMe₃]. With 1 PMe₃, 1 of the surface's own O has changed site. That state's energy includes this, on which the methods can differ much. With 1 PMe₃, the Zn atom has moved 4.6 Å from its site, and is already partly removed. With 2 PMe₃, 1 of the surface's own O has changed site. That state's energy includes this, on which the methods can differ much. With 2 PMe₃, the Zn atom has moved 4.2 Å from its site, and is already partly removed. PMe₃ is trimethylphosphine. By a learned potential, the surface with 2 PMe₃ on its Zn atom is metastable by about 0.5 eV. The whole face can rebuild to a lower form.", "r²SCAN+rVV10": -1.27, "HSE06-D3(BJ)": -1.29, "rev-vdW-DF2": -1.11, "ωB97M-V": -1.18}, {"member": "fluorinated α-Al₂O₃(0001), with 10.2 F per nm²", "note": "[Al with 1 PMe₃] + PMe₃ → [Al with 2 PMe₃]. It starts from a rebuilt surface, 0.97 eV below the prepared one in r²SCAN+rVV10, in which the Al atom has moved 5.5 Å and has 3 F and 3 O as neighbours. With 1 PMe₃, 1 of the surface's own F has gone to a new site, and that state's energy includes this, on which the methods can differ much. PMe₃ is trimethylphosphine. By a learned potential, the surface with 2 PMe₃ on its Al atom is metastable by about 1.2 eV. Its own record lists a doubt.", "r²SCAN+rVV10": -0.14, "HSE06-D3(BJ)": -0.27, "rev-vdW-DF2": -0.05, "RPBE": 0.75, "ωB97M-V": -0.1}, {"member": "fluorinated α-Al₂O₃(0001), with 15.3 F per nm²", "note": "One of its states wasn't found as a sound minimum, though it may have one."}, {"member": "fluorinated β-Ga₂O₃(010), with 11.6 F per nm²", "note": "One of its states wasn't found as a sound minimum, though it may have one."}, {"member": "α-AlF₃(01-12) at its fivefold site", "note": "One of its states wasn't found as a sound minimum, though it may have one."}, {"member": "α-AlF₃(01-12) at its sixfold site", "note": "[Al with 1 PMe₃] + PMe₃ → [Al with 2 PMe₃]. With 1 PMe₃, 1 of the surface's own F has gone to a new site, and that state's energy includes this, on which the methods can differ much. With 2 PMe₃, the Al atom has moved 3.3 Å from its site, and is already partly removed. In r²SCAN+rVV10 the last PMe₃'s uptake costs energy. Only forms that hold it on this Al atom were counted, so that state may be a forced one, whose energy includes the cost of opening the site, or a lower form was missed. The bonds that tie the atom to the surface fall from 5 to 3. PMe₃ is trimethylphosphine. By a learned potential, the surface with 2 PMe₃ on its Al atom is metastable by about 3.2 eV.", "r²SCAN+rVV10": 0.38, "rev-vdW-DF2": 0.2, "RPBE": 0.25, "ωB97M-V": 0.4}, {"member": "α-AlF₃(01-12) with one added AlF₃ unit", "note": "[Al with 1 PMe₃] + PMe₃ → [Al with 2 PMe₃]. PMe₃ is trimethylphosphine. By a learned potential, the surface with 1 PMe₃ on its Al atom is metastable by about 1.0 eV.", "r²SCAN+rVV10": -1.34, "HSE06-D3(BJ)": -1.36, "rev-vdW-DF2": -1.18, "RPBE": -0.37, "ωB97M-V": -1.26}, {"member": "α-AlF₃(11-20)", "note": "[Al with 1 PMe₃] + PMe₃ → [Al with 2 PMe₃]. PMe₃ is trimethylphosphine. By a learned potential, the surface with 2 PMe₃ on its Al atom is metastable by about 1.3 eV.", "r²SCAN+rVV10": -0.21, "HSE06-D3(BJ)": -0.14}, {"member": "β-PbF₂(111)", "note": "[Pb with 1 PMe₃] + PMe₃ → [Pb with 2 PMe₃]. With 2 PMe₃, the Pb atom has moved 4.3 Å from its site, and is already partly removed. In r²SCAN+rVV10 the last PMe₃'s uptake costs energy. Only forms that hold it on this Pb atom were counted, so that state may be a forced one, whose energy includes the cost of opening the site, or a lower form was missed. The bonds that tie the atom to the surface fall from 3 to 1. PMe₃ is trimethylphosphine. By a learned potential, the surface with 2 PMe₃ on its Pb atom is metastable by about 1.4 eV. The whole face can rebuild to a lower form. Its own record lists a doubt.", "r²SCAN+rVV10": 0.74, "HSE06-D3(BJ)": 0.59, "rev-vdW-DF2": 0.9, "RPBE": 1.24, "ωB97M-V": 0.86}, {"member": "β-ZrF₄(-111)", "note": "[Zr with 1 PMe₃] + PMe₃ → [Zr with 2 PMe₃]. PMe₃ is trimethylphosphine. By a learned potential, the surface with 2 PMe₃ on its Zr atom is metastable by about 0.6 eV.", "HSE06-D3(BJ)": -0.67, "rev-vdW-DF2": -0.46, "RPBE": 0.77, "ωB97M-V": -0.67}, {"member": "β-ZrF₄(100)", "note": "[Zr with 1 PMe₃] + PMe₃ → [Zr with 2 PMe₃]. PMe₃ is trimethylphosphine. By a learned potential, the surface with 2 PMe₃ on its Zr atom is metastable by about 1.1 eV.", "r²SCAN+rVV10": -0.5, "HSE06-D3(BJ)": -0.4, "rev-vdW-DF2": -0.25, "RPBE": 1.13, "ωB97M-V": -0.47}, {"member": "β-ZrF₄(100) with one added ZrF₄ unit", "note": "[Zr with 1 PMe₃] + PMe₃ → [Zr with 2 PMe₃]. It starts from a rebuilt surface, 0.06 eV below the prepared one in r²SCAN+rVV10, in which the Zr atom has 6 F as neighbours. HSE06-D3(BJ), rev-vdW-DF2 and above all RPBE put the prepared surface below the rebuilt one, which shifts their values wherever only one side is rebuilt. With 2 PMe₃, 1 of the surface's own F has gone to a new site, and that state's energy includes this, on which the methods can differ much. PMe₃ is trimethylphosphine. By a learned potential, the surface with 1 PMe₃ on its Zr atom is metastable by about 1.6 eV.", "r²SCAN+rVV10": -1.16, "HSE06-D3(BJ)": -1.24, "rev-vdW-DF2": -1.08, "ωB97M-V": -1.13}]}, {"quantity": "the energy for the atom to leave with its ligands, in eV", "methods_and_checks": ["A model of a step in thermal atomic layer etching. Materials and reagents are varied systematically, so this pair needn't be a known or workable etch. Each value is the energy of its equation's right side less the left, so a large positive one is a very unfavourable step. What isn't in square brackets is a gas. Each gas is the one written molecule, though some would condense or form dimers, as those of Al and Ga do strongly. Plane-wave PAW DFT, with no zero-point terms. Learned potentials proposed the structures, r²SCAN+rVV10 converged them, and any other method is a single point on those. RPBE has no dispersion term, so can put a state that dispersion binds, as it does a large adsorbed molecule, far too high. This sort of step hasn't been checked against measurements on surfaces. With two or more ligands on the atom, one search alone can miss a far lower form. "], "members": [{"member": "BaF₂(111)", "note": "One of its states wasn't found as a sound minimum, though it may have one."}, {"member": "CaF₂(111)", "note": "One of its states wasn't found as a sound minimum, though it may have one."}, {"member": "GaF₃(01-12) at its fivefold site", "note": "One of its states wasn't found as a sound minimum, though it may have one."}, {"member": "GaF₃(01-12) with one added GaF₃ unit", "note": "[Ga with 2 PMe₃] → [vacancy] + GaF₃(PMe₃)₂. With 2 PMe₃, the Ga atom has moved 2.1 Å from its site, and is already partly removed. By a learned potential, the surface with 2 PMe₃ on its Ga atom is metastable by about 1.6 eV.", "r²SCAN+rVV10": 3.99, "HSE06-D3(BJ)": 3.68, "rev-vdW-DF2": 3.32, "RPBE": 1.38, "ωB97M-V": 3.85}, {"member": "HfF₄(100)", "note": "[Hf with 2 PMe₃] → [vacancy] + HfF₄(PMe₃)₂. By a learned potential, the surface with 2 PMe₃ on its Hf atom is metastable by about 0.7 eV.", "r²SCAN+rVV10": 4.2, "HSE06-D3(BJ)": 3.59, "rev-vdW-DF2": 2.88, "ωB97M-V": 4.31}, {"member": "HfF₄(100) with one added HfF₄ unit", "note": "[Hf with 2 PMe₃] → [vacancy] + HfF₄(PMe₃)₂. It starts from a rebuilt surface, 0.09 eV below the prepared one in r²SCAN+rVV10, in which the Hf atom has 6 F as neighbours. HSE06-D3(BJ), rev-vdW-DF2 and above all RPBE put the prepared surface below the rebuilt one, which shifts their values wherever only one side is rebuilt. With 2 PMe₃, 1 of the surface's own F has gone to a new site, and that state's energy includes this, on which the methods can differ much. By a learned potential, the surface with 2 PMe₃ on its Hf atom is metastable by about 0.8 eV.", "r²SCAN+rVV10": 3.13, "HSE06-D3(BJ)": 2.84, "rev-vdW-DF2": 2.38, "RPBE": 0.22, "ωB97M-V": 3.14}, {"member": "InF₃(01-12)", "note": "One of its states wasn't found as a sound minimum, though it may have one."}, {"member": "LaF₃(0001)", "note": "One of its states wasn't found as a sound minimum, though it may have one."}, {"member": "LiF(100)", "note": "One of its states wasn't found as a sound minimum, though it may have one."}, {"member": "MgF₂(110)", "note": "One of its states wasn't found as a sound minimum, though it may have one."}, {"member": "NiF₂(110)", "note": "[Ni with 2 PMe₃] → [vacancy] + NiF₂(PMe₃)₂. In r²SCAN+rVV10 another spin of the surface lies within 0.3 eV, which the other methods didn't calculate and may prefer. The Ni ion's spin changes, on which methods differ much. In r²SCAN+rVV10 the vacancy can heal by 0.9 eV. HSE06-D3(BJ) and rev-vdW-DF2 are less sure here.", "r²SCAN+rVV10": 4.65, "HSE06-D3(BJ)": 4.44, "ωB97M-V": 4.9}, {"member": "ScF₃(100) at its fivefold site", "note": "[Sc with 2 PMe₃] → [vacancy] + ScF₃(PMe₃)₂. With 2 PMe₃, the Sc atom has moved 2.8 Å from its site. In r²SCAN+rVV10 the last PMe₃'s uptake costs energy. Only forms that hold it on this Sc atom were counted, so that state may be a forced one, whose energy includes the cost of opening the site, or a lower form was missed. By a learned potential, the surface with 2 PMe₃ on its Sc atom is metastable by about 2.4 eV. In r²SCAN+rVV10 the vacancy can heal by 0.5 eV. Its own record lists a doubt.", "r²SCAN+rVV10": 4.17, "HSE06-D3(BJ)": 4.19, "rev-vdW-DF2": 3.48, "RPBE": 1.34, "ωB97M-V": 4.1}, {"member": "ScF₃(100) at its sixfold site", "note": "[Sc with 2 PMe₃] → [vacancy] + ScF₃(PMe₃)₂. With 2 PMe₃, 1 of the surface's own F has gone to a new site, and that state's energy includes this, on which the methods can differ much. By a learned potential, the surface with 2 PMe₃ on its Sc atom is metastable by about 1.3 eV. Its own record lists a doubt.", "r²SCAN+rVV10": 4.12, "HSE06-D3(BJ)": 4.62, "rev-vdW-DF2": 3.68, "RPBE": 2.07, "ωB97M-V": 4.16}, {"member": "SnF₄(001)", "note": "[Sn with 2 PMe₃] → [vacancy] + SnF₄(PMe₃)₂. With 2 PMe₃, the Sn atom has moved 2.9 Å from its site, and is already partly removed. In r²SCAN+rVV10 the last PMe₃'s uptake costs energy. Only forms that hold it on this Sn atom were counted, so that state may be a forced one, whose energy includes the cost of opening the site, or a lower form was missed. The bonds that tie the atom to the surface fall from 5 to 2. By a learned potential, the surface with 2 PMe₃ on its Sn atom is metastable by about 2.8 eV.", "r²SCAN+rVV10": 4.11, "HSE06-D3(BJ)": 3.75, "rev-vdW-DF2": 3.27, "RPBE": 1.07, "ωB97M-V": 3.95}, {"member": "SrF₂(111)", "note": "One of its states wasn't found as a sound minimum, though it may have one."}, {"member": "YF₃(010)", "note": "One of its states wasn't found as a sound minimum, though it may have one."}, {"member": "ZnF₂(110)", "note": "[Zn with 2 PMe₃] → [vacancy] + ZnF₂(PMe₃)₂. By a learned potential, the surface with 2 PMe₃ on its Zn atom is metastable by about 1.8 eV. In r²SCAN+rVV10 the vacancy can heal by 0.7 eV.", "r²SCAN+rVV10": 4.02, "HSE06-D3(BJ)": 3.71, "rev-vdW-DF2": 3.34, "ωB97M-V": 4.01}, {"member": "ZnF₂(110) with one added ZnF₂ unit", "note": "[Zn with 2 PMe₃] → [vacancy] + ZnF₂(PMe₃)₂. By a learned potential, the surface with 2 PMe₃ on its Zn atom is metastable by about 0.6 eV.", "r²SCAN+rVV10": 3.55, "HSE06-D3(BJ)": 3.41, "rev-vdW-DF2": 3.04, "RPBE": 1.5, "ωB97M-V": 3.48}, {"member": "amorphous AlF₃", "note": "[Al with 2 PMe₃] → [vacancy] + AlF₃(PMe₃)₂. With 2 PMe₃, 1 of the surface's own F has gone to a new site, and that state's energy includes this, on which the methods can differ much. By a learned potential, the surface with 2 PMe₃ on its Al atom is metastable by about 0.7 eV. Its own record lists a doubt.", "r²SCAN+rVV10": 4.36, "HSE06-D3(BJ)": 4.02, "rev-vdW-DF2": 3.65, "RPBE": 1.35, "ωB97M-V": 4.24}, {"member": "amorphous AlOF", "note": "[Al with 2 PMe₃] → [vacancy] + AlF₃(PMe₃)₂. It starts from a rebuilt surface, 0.21 eV below the prepared one in r²SCAN+rVV10, in which the Al atom has 4 F and 2 O as neighbours. An O and an F have also traded sites about 5 Å from that atom, which gives 0.05 eV of that gain. With 2 PMe₃, 2 of the surface's own O have changed site. That state's energy includes this, on which the methods can differ much. Around the vacancy, 1 of the surface's own O has changed site. That state's energy includes this, on which the methods can differ much. By a learned potential, the surface with 2 PMe₃ on its Al atom is metastable by about 1.8 eV. In r²SCAN+rVV10 the vacancy can heal by 0.8 eV. Its own record lists a doubt.", "r²SCAN+rVV10": 4.03, "HSE06-D3(BJ)": 3.88, "rev-vdW-DF2": 3.29, "RPBE": 0.72, "ωB97M-V": 3.93}, {"member": "amorphous Al₂O₃ with 7.2 F per nm²", "note": "[Al with 2 PMe₃] → [vacancy] + AlF₃(PMe₃)₂. With 2 PMe₃, 1 of the surface's own F has gone to a new site, and that state's energy includes this, on which the methods can differ much. By a learned potential, the surface with 2 PMe₃ on its Al atom is metastable by about 0.6 eV. The whole face can rebuild to a lower form. Its own record lists a doubt.", "r²SCAN+rVV10": 2.89, "HSE06-D3(BJ)": 2.95, "rev-vdW-DF2": 2.4, "RPBE": 0.17, "ωB97M-V": 2.89}, {"member": "amorphous GaF₃", "note": "[Ga with 2 PMe₃] → [vacancy] + GaF₃(PMe₃)₂. In r²SCAN+rVV10 the vacancy can heal by 0.1 eV. Its own record lists a doubt.", "r²SCAN+rVV10": 4.26, "HSE06-D3(BJ)": 3.87, "rev-vdW-DF2": 3.53, "RPBE": 1.23, "ωB97M-V": 4.15}, {"member": "amorphous HfF₄", "note": "[Hf with 2 PMe₃] → [vacancy] + HfF₄(PMe₃)₂. By a learned potential, the surface with 2 PMe₃ on its Hf atom is metastable by about 0.4 eV. Its own record lists a doubt.", "r²SCAN+rVV10": 3.37, "HSE06-D3(BJ)": 3.17, "rev-vdW-DF2": 2.46, "ωB97M-V": 3.43}, {"member": "amorphous HfOF₂", "note": "[Hf with 2 PMe₃] → [vacancy] + HfF₄(PMe₃)₂. It starts from a rebuilt surface, 0.24 eV below the prepared one in r²SCAN+rVV10, in which the Hf atom has moved 2.1 Å and has 6 F and 1 O as neighbours. With 2 PMe₃, 1 of the surface's own F has gone to a new site, and that state's energy includes this, on which the methods can differ much. By a learned potential, the surface with 2 PMe₃ on its Hf atom is metastable by about 0.4 eV. Its own record lists a doubt.", "r²SCAN+rVV10": 3.79, "HSE06-D3(BJ)": 3.39, "rev-vdW-DF2": 2.74, "RPBE": -0.4, "ωB97M-V": 3.9}, {"member": "amorphous HfO₂ with 6.7 F per nm²", "note": "[Hf with 2 PMe₃] → [vacancy] + HfF₄(PMe₃)₂. It starts from a rebuilt surface, 0.21 eV below the prepared one in r²SCAN+rVV10, in which the Hf atom has 5 F and 1 O as neighbours. An O and an F beside that atom have traded sites. Around the vacancy, 1 of the surface's own O has changed site. That state's energy includes this, on which the methods can differ much. By a learned potential, the surface with 2 PMe₃ on its Hf atom is metastable by about 0.5 eV. The whole face can rebuild to a lower form. Its own record lists a doubt.", "r²SCAN+rVV10": 4.59, "HSE06-D3(BJ)": 4.57, "rev-vdW-DF2": 3.71, "RPBE": 1.21, "ωB97M-V": 4.77}, {"member": "amorphous ZrF₄", "note": "[Zr with 2 PMe₃] → [vacancy] + ZrF₄(PMe₃)₂. By a learned potential, the surface with 2 PMe₃ on its Zr atom is metastable by about 0.6 eV. Its own record lists a doubt.", "r²SCAN+rVV10": 3.79, "HSE06-D3(BJ)": 3.54, "rev-vdW-DF2": 2.96, "RPBE": 0.4, "ωB97M-V": 3.79}, {"member": "fluorinated bixbyite In₂O₃(111), with 3.4 F per nm²", "note": "One of its states wasn't found as a sound minimum, though it may have one."}, {"member": "fluorinated bixbyite Y₂O₃(111), with 3.1 F per nm²", "note": "One of its states wasn't found as a sound minimum, though it may have one."}, {"member": "fluorinated monoclinic HfO₂(-111), with 18.3 F per nm²", "note": "[Hf with 2 PMe₃] → [vacancy] + HfF₄(PMe₃)₂. It starts from a rebuilt surface, 1.19 eV below the prepared one in r²SCAN+rVV10, in which the Hf atom has already come out onto the surface, 6.3 Å from its site, and has 6 F as neighbours. An O and an F have also traded sites 8 Å from that atom, which gives 0.2 eV of that gain. With 2 PMe₃, 1 of the surface's own O has changed site. That state's energy includes this, on which the methods can differ much. The whole face can rebuild to a lower form. Its own record lists a doubt.", "r²SCAN+rVV10": 4.02, "HSE06-D3(BJ)": 3.91, "rev-vdW-DF2": 3.13, "RPBE": 0.57, "ωB97M-V": 4.09}, {"member": "fluorinated monoclinic ZrO₂(-111), with 18.0 F per nm²", "note": "One of its states wasn't found as a sound minimum, though it may have one."}, {"member": "fluorinated rutile SnO₂(110), with 9.3 F per nm²", "note": "One of its states wasn't found as a sound minimum, though it may have one."}, {"member": "fluorinated wurtzite ZnO(10-10), with 11.9 F per nm²", "note": "[Zn with 2 PMe₃] → [vacancy] + ZnF₂(PMe₃)₂. With 2 PMe₃, 1 of the surface's own O has changed site. That state's energy includes this, on which the methods can differ much. With 2 PMe₃, the Zn atom has moved 4.2 Å from its site, and is already partly removed. Around the vacancy, 1 of the surface's own O has changed site. That state's energy includes this, on which the methods can differ much. By a learned potential, the surface with 2 PMe₃ on its Zn atom is metastable by about 0.5 eV. The whole face can rebuild to a lower form.", "r²SCAN+rVV10": 4.04, "HSE06-D3(BJ)": 3.79, "rev-vdW-DF2": 3.27, "ωB97M-V": 4.01}, {"member": "fluorinated α-Al₂O₃(0001), with 10.2 F per nm²", "note": "[Al with 2 PMe₃] → [vacancy] + AlF₃(PMe₃)₂. It starts from a rebuilt surface, 0.97 eV below the prepared one in r²SCAN+rVV10, in which the Al atom has moved 5.5 Å and has 3 F and 3 O as neighbours. By a learned potential, the surface with 2 PMe₃ on its Al atom is metastable by about 1.2 eV. Its own record lists a doubt.", "r²SCAN+rVV10": 4.19, "HSE06-D3(BJ)": 4.29, "rev-vdW-DF2": 3.62, "RPBE": 1.48, "ωB97M-V": 4.12}, {"member": "fluorinated α-Al₂O₃(0001), with 15.3 F per nm²", "note": "One of its states wasn't found as a sound minimum, though it may have one."}, {"member": "fluorinated β-Ga₂O₃(010), with 11.6 F per nm²", "note": "One of its states wasn't found as a sound minimum, though it may have one."}, {"member": "α-AlF₃(01-12) at its fivefold site", "note": "One of its states wasn't found as a sound minimum, though it may have one."}, {"member": "α-AlF₃(01-12) at its sixfold site", "note": "[Al with 2 PMe₃] → [vacancy] + AlF₃(PMe₃)₂. With 2 PMe₃, the Al atom has moved 3.3 Å from its site, and is already partly removed. In r²SCAN+rVV10 the last PMe₃'s uptake costs energy. Only forms that hold it on this Al atom were counted, so that state may be a forced one, whose energy includes the cost of opening the site, or a lower form was missed. The bonds that tie the atom to the surface fall from 5 to 3. By a learned potential, the surface with 2 PMe₃ on its Al atom is metastable by about 3.2 eV. In r²SCAN+rVV10 the vacancy can heal by 0.8 eV.", "r²SCAN+rVV10": 4.88, "HSE06-D3(BJ)": 4.63, "rev-vdW-DF2": 4.17, "RPBE": 2.16, "ωB97M-V": 4.73}, {"member": "α-AlF₃(01-12) with one added AlF₃ unit", "note": "[Al with 2 PMe₃] → [vacancy] + AlF₃(PMe₃)₂. By a learned potential, the surface with 2 PMe₃ on its Al atom is metastable by about 0.9 eV.", "r²SCAN+rVV10": 3.63, "HSE06-D3(BJ)": 3.43, "rev-vdW-DF2": 3.07, "RPBE": 1.26, "ωB97M-V": 3.48}, {"member": "α-AlF₃(11-20)", "note": "[Al with 2 PMe₃] → [vacancy] + AlF₃(PMe₃)₂. By a learned potential, the surface with 2 PMe₃ on its Al atom is metastable by about 1.3 eV. In r²SCAN+rVV10 the vacancy can heal by 0.9 eV.", "r²SCAN+rVV10": 3.96, "HSE06-D3(BJ)": 3.54, "rev-vdW-DF2": 2.89, "ωB97M-V": 3.78}, {"member": "β-PbF₂(111)", "note": "[Pb with 2 PMe₃] → [vacancy] + PbF₂(PMe₃)₂. With 2 PMe₃, the Pb atom has moved 4.3 Å from its site, and is already partly removed. In r²SCAN+rVV10 the last PMe₃'s uptake costs energy. Only forms that hold it on this Pb atom were counted, so that state may be a forced one, whose energy includes the cost of opening the site, or a lower form was missed. The bonds that tie the atom to the surface fall from 3 to 1. By a learned potential, the surface with 2 PMe₃ on its Pb atom is metastable by about 1.4 eV. The whole face can rebuild to a lower form. Its own record lists a doubt.", "r²SCAN+rVV10": 1.14, "HSE06-D3(BJ)": 1.88, "rev-vdW-DF2": 1.65, "RPBE": 1.08, "ωB97M-V": 1.2}, {"member": "β-ZrF₄(-111)", "note": "[Zr with 2 PMe₃] → [vacancy] + ZrF₄(PMe₃)₂. By a learned potential, the surface with 2 PMe₃ on its Zr atom is metastable by about 0.6 eV.", "r²SCAN+rVV10": 3.01, "HSE06-D3(BJ)": 2.71, "rev-vdW-DF2": 2.11, "RPBE": -0.67, "ωB97M-V": 2.99}, {"member": "β-ZrF₄(100)", "note": "[Zr with 2 PMe₃] → [vacancy] + ZrF₄(PMe₃)₂. By a learned potential, the surface with 2 PMe₃ on its Zr atom is metastable by about 1.1 eV.", "r²SCAN+rVV10": 3.97, "HSE06-D3(BJ)": 3.58, "rev-vdW-DF2": 2.85, "RPBE": -0.55, "ωB97M-V": 3.99}, {"member": "β-ZrF₄(100) with one added ZrF₄ unit", "note": "[Zr with 2 PMe₃] → [vacancy] + ZrF₄(PMe₃)₂. It starts from a rebuilt surface, 0.06 eV below the prepared one in r²SCAN+rVV10, in which the Zr atom has 6 F as neighbours. HSE06-D3(BJ), rev-vdW-DF2 and above all RPBE put the prepared surface below the rebuilt one, which shifts their values wherever only one side is rebuilt. With 2 PMe₃, 1 of the surface's own F has gone to a new site, and that state's energy includes this, on which the methods can differ much. By a learned potential, the surface with 2 PMe₃ on its Zr atom is metastable by about 1.0 eV.", "r²SCAN+rVV10": 3.04, "HSE06-D3(BJ)": 2.77, "rev-vdW-DF2": 2.31, "RPBE": 0.14, "ωB97M-V": 3.0}]}, {"quantity": "the energy of the whole removal from this site, in eV", "methods_and_checks": ["A model of a step in thermal atomic layer etching. Materials and reagents are varied systematically, so this pair needn't be a known or workable etch. Each value is the energy of its equation's right side less the left, so a large positive one is a very unfavourable step. What isn't in square brackets is a gas. Each gas is the one written molecule, though some would condense or form dimers, as those of Al and Ga do strongly. Plane-wave PAW DFT, with no zero-point terms. Learned potentials proposed the structures, r²SCAN+rVV10 converged them, and any other method is a single point on those. RPBE has no dispersion term, so can put a state that dispersion binds, as it does a large adsorbed molecule, far too high. This sort of step hasn't been checked against measurements on surfaces. With two or more ligands on the atom, one search alone can miss a far lower form. "], "members": [{"member": "BaF₂(111)", "note": "[surface] + 2 PMe₃ → [vacancy] + BaF₂(PMe₃)₂.", "r²SCAN+rVV10": 4.78, "HSE06-D3(BJ)": 4.64, "rev-vdW-DF2": 4.43, "RPBE": 3.76, "ωB97M-V": 5.0}, {"member": "CaF₂(111)", "note": "[surface] + 2 PMe₃ → [vacancy] + CaF₂(PMe₃)₂.", "r²SCAN+rVV10": 4.88, "HSE06-D3(BJ)": 4.76, "rev-vdW-DF2": 4.43, "RPBE": 3.64, "ωB97M-V": 5.07}, {"member": "GaF₃(01-12) at its fivefold site", "note": "[surface] + 2 PMe₃ → [vacancy] + GaF₃(PMe₃)₂. In r²SCAN+rVV10 the vacancy can heal by 1.1 eV.", "r²SCAN+rVV10": 2.12, "HSE06-D3(BJ)": 1.73, "rev-vdW-DF2": 1.41, "RPBE": 0.55, "ωB97M-V": 2.17}, {"member": "GaF₃(01-12) with one added GaF₃ unit", "note": "[surface] + 2 PMe₃ → [vacancy] + GaF₃(PMe₃)₂.", "r²SCAN+rVV10": 0.36, "HSE06-D3(BJ)": -0.02, "rev-vdW-DF2": -0.17, "RPBE": -0.79, "ωB97M-V": 0.42}, {"member": "HfF₄(100)", "note": "[surface] + 2 PMe₃ → [vacancy] + HfF₄(PMe₃)₂.", "r²SCAN+rVV10": 1.87, "HSE06-D3(BJ)": 1.5, "rev-vdW-DF2": 1.19, "RPBE": 0.05, "ωB97M-V": 1.99}, {"member": "HfF₄(100) with one added HfF₄ unit", "note": "[surface] + 2 PMe₃ → [vacancy] + HfF₄(PMe₃)₂. It starts from a rebuilt surface, 0.09 eV below the prepared one in r²SCAN+rVV10, in which the Hf atom has 6 F as neighbours. HSE06-D3(BJ), rev-vdW-DF2 and above all RPBE put the prepared surface below the rebuilt one, which shifts their values wherever only one side is rebuilt.", "r²SCAN+rVV10": 0.43, "ωB97M-V": 0.58}, {"member": "InF₃(01-12)", "note": "[surface] + 2 PMe₃ → [vacancy] + InF₃(PMe₃)₂.", "r²SCAN+rVV10": 1.99, "HSE06-D3(BJ)": 1.64, "rev-vdW-DF2": 1.31, "RPBE": 0.55, "ωB97M-V": 2.03}, {"member": "LaF₃(0001)", "note": "[surface] + 2 PMe₃ → [vacancy] + LaF₃(PMe₃)₂.", "r²SCAN+rVV10": 4.68, "HSE06-D3(BJ)": 4.22, "rev-vdW-DF2": 3.87, "RPBE": 2.12, "ωB97M-V": 4.93}, {"member": "LiF(100)", "note": "[surface] + 2 PMe₃ → [vacancy] + LiF(PMe₃)₂.", "r²SCAN+rVV10": 2.75, "HSE06-D3(BJ)": 2.79, "rev-vdW-DF2": 2.53, "RPBE": 2.25, "ωB97M-V": 2.75}, {"member": "MgF₂(110)", "note": "[surface] + 2 PMe₃ → [vacancy] + MgF₂(PMe₃)₂. In r²SCAN+rVV10 the vacancy can heal by 1.0 eV.", "r²SCAN+rVV10": 4.22, "HSE06-D3(BJ)": 3.97, "rev-vdW-DF2": 3.7, "RPBE": 3.03, "ωB97M-V": 4.16}, {"member": "NiF₂(110)", "note": "[surface] + 2 PMe₃ → [vacancy] + NiF₂(PMe₃)₂. The Ni ion's spin changes, on which methods differ much. In r²SCAN+rVV10 the vacancy can heal by 0.9 eV. HSE06-D3(BJ) and rev-vdW-DF2 are less sure here.", "r²SCAN+rVV10": 2.31, "HSE06-D3(BJ)": 2.36, "rev-vdW-DF2": 0.74, "RPBE": 0.27, "ωB97M-V": 2.83}, {"member": "ScF₃(100) at its fivefold site", "note": "[surface] + 2 PMe₃ → [vacancy] + ScF₃(PMe₃)₂. In r²SCAN+rVV10 the vacancy can heal by 0.5 eV. Its own record lists a doubt.", "r²SCAN+rVV10": 2.81, "HSE06-D3(BJ)": 3.29, "rev-vdW-DF2": 2.76, "RPBE": 3.02, "ωB97M-V": 2.98}, {"member": "ScF₃(100) at its sixfold site", "note": "[surface] + 2 PMe₃ → [vacancy] + ScF₃(PMe₃)₂. Its own record lists a doubt.", "r²SCAN+rVV10": 2.34, "HSE06-D3(BJ)": 2.84, "rev-vdW-DF2": 2.32, "RPBE": 2.65, "ωB97M-V": 2.48}, {"member": "SnF₄(001)", "note": "[surface] + 2 PMe₃ → [vacancy] + SnF₄(PMe₃)₂.", "r²SCAN+rVV10": 1.8, "HSE06-D3(BJ)": 1.45, "rev-vdW-DF2": 0.87, "RPBE": -0.19, "ωB97M-V": 1.83}, {"member": "SrF₂(111)", "note": "[surface] + 2 PMe₃ → [vacancy] + SrF₂(PMe₃)₂.", "r²SCAN+rVV10": 5.27, "HSE06-D3(BJ)": 5.12, "rev-vdW-DF2": 4.86, "RPBE": 4.08, "ωB97M-V": 5.42}, {"member": "YF₃(010)", "note": "[surface] + 2 PMe₃ → [vacancy] + YF₃(PMe₃)₂.", "r²SCAN+rVV10": 4.43, "HSE06-D3(BJ)": 3.85, "rev-vdW-DF2": 3.66, "RPBE": 2.08, "ωB97M-V": 4.65}, {"member": "ZnF₂(110)", "note": "[surface] + 2 PMe₃ → [vacancy] + ZnF₂(PMe₃)₂. In r²SCAN+rVV10 the vacancy can heal by 0.7 eV.", "r²SCAN+rVV10": 1.9, "HSE06-D3(BJ)": 1.63, "rev-vdW-DF2": 1.35, "ωB97M-V": 2.01}, {"member": "ZnF₂(110) with one added ZnF₂ unit", "note": "[surface] + 2 PMe₃ → [vacancy] + ZnF₂(PMe₃)₂.", "r²SCAN+rVV10": 0.44, "HSE06-D3(BJ)": 0.2, "rev-vdW-DF2": 0.04, "RPBE": -0.47, "ωB97M-V": 0.57}, {"member": "amorphous AlF₃", "note": "[surface] + 2 PMe₃ → [vacancy] + AlF₃(PMe₃)₂. Its own record lists a doubt.", "r²SCAN+rVV10": 2.06, "HSE06-D3(BJ)": 1.63, "rev-vdW-DF2": 1.62, "RPBE": 0.82, "ωB97M-V": 2.08}, {"member": "amorphous AlOF", "note": "[surface] + 2 PMe₃ → [vacancy] + AlF₃(PMe₃)₂. It starts from a rebuilt surface, 0.21 eV below the prepared one in r²SCAN+rVV10, in which the Al atom has 4 F and 2 O as neighbours. An O and an F have also traded sites about 5 Å from that atom, which gives 0.05 eV of that gain. Around the vacancy, 1 of the surface's own O has changed site. That state's energy includes this, on which the methods can differ much. In r²SCAN+rVV10 the vacancy can heal by 0.8 eV. Its own record lists a doubt.", "r²SCAN+rVV10": 3.24, "HSE06-D3(BJ)": 2.94, "rev-vdW-DF2": 2.52, "RPBE": 1.19, "ωB97M-V": 3.29}, {"member": "amorphous Al₂O₃ with 7.2 F per nm²", "note": "[surface] + 2 PMe₃ → [vacancy] + AlF₃(PMe₃)₂. The whole face can rebuild to a lower form. Its own record lists a doubt.", "r²SCAN+rVV10": 0.99, "HSE06-D3(BJ)": 0.91, "rev-vdW-DF2": 0.7, "ωB97M-V": 1.04}, {"member": "amorphous GaF₃", "note": "[surface] + 2 PMe₃ → [vacancy] + GaF₃(PMe₃)₂. In r²SCAN+rVV10 the vacancy can heal by 0.1 eV. Its own record lists a doubt.", "r²SCAN+rVV10": 0.46, "HSE06-D3(BJ)": 0.27, "RPBE": -0.05, "ωB97M-V": 0.6}, {"member": "amorphous HfF₄", "note": "[surface] + 2 PMe₃ → [vacancy] + HfF₄(PMe₃)₂. Its own record lists a doubt.", "r²SCAN+rVV10": 1.22, "HSE06-D3(BJ)": 0.99, "rev-vdW-DF2": 0.72, "RPBE": -0.05, "ωB97M-V": 1.36}, {"member": "amorphous HfOF₂", "note": "[surface] + 2 PMe₃ → [vacancy] + HfF₄(PMe₃)₂. It starts from a rebuilt surface, 0.24 eV below the prepared one in r²SCAN+rVV10, in which the Hf atom has moved 2.1 Å and has 6 F and 1 O as neighbours. Its own record lists a doubt.", "r²SCAN+rVV10": 1.41, "HSE06-D3(BJ)": 0.91, "rev-vdW-DF2": 0.74, "ωB97M-V": 1.6}, {"member": "amorphous HfO₂ with 6.7 F per nm²", "note": "[surface] + 2 PMe₃ → [vacancy] + HfF₄(PMe₃)₂. It starts from a rebuilt surface, 0.21 eV below the prepared one in r²SCAN+rVV10, in which the Hf atom has 5 F and 1 O as neighbours. An O and an F beside that atom have traded sites. Around the vacancy, 1 of the surface's own O has changed site. That state's energy includes this, on which the methods can differ much. The whole face can rebuild to a lower form. Its own record lists a doubt.", "r²SCAN+rVV10": 2.75, "HSE06-D3(BJ)": 2.53, "rev-vdW-DF2": 2.13, "RPBE": 1.21, "ωB97M-V": 2.97}, {"member": "amorphous ZrF₄", "note": "[surface] + 2 PMe₃ → [vacancy] + ZrF₄(PMe₃)₂. Its own record lists a doubt.", "r²SCAN+rVV10": 1.31, "ωB97M-V": 1.4}, {"member": "fluorinated bixbyite In₂O₃(111), with 3.4 F per nm²", "note": "[surface] + 2 PMe₃ → [vacancy] + InF₃(PMe₃)₂.", "r²SCAN+rVV10": 3.79, "HSE06-D3(BJ)": 3.4, "rev-vdW-DF2": 3.0, "RPBE": 1.94, "ωB97M-V": 4.03}, {"member": "fluorinated bixbyite Y₂O₃(111), with 3.1 F per nm²", "note": "[surface] + 2 PMe₃ → [vacancy] + YF₃(PMe₃)₂.", "r²SCAN+rVV10": 6.43, "HSE06-D3(BJ)": 6.19, "rev-vdW-DF2": 5.73, "RPBE": 4.41, "ωB97M-V": 6.83}, {"member": "fluorinated monoclinic HfO₂(-111), with 18.3 F per nm²", "note": "[surface] + 2 PMe₃ → [vacancy] + HfF₄(PMe₃)₂. It starts from a rebuilt surface, 1.19 eV below the prepared one in r²SCAN+rVV10, in which the Hf atom has already come out onto the surface, 6.3 Å from its site, and has 6 F as neighbours. An O and an F have also traded sites 8 Å from that atom, which gives 0.2 eV of that gain. The whole face can rebuild to a lower form. Its own record lists a doubt.", "r²SCAN+rVV10": 1.0, "HSE06-D3(BJ)": 0.86, "RPBE": 0.27, "ωB97M-V": 1.17}, {"member": "fluorinated monoclinic ZrO₂(-111), with 18.0 F per nm²", "note": "[surface] + 2 PMe₃ → [vacancy] + ZrF₄(PMe₃)₂. It starts from a rebuilt surface, 0.85 eV below the prepared one in r²SCAN+rVV10, in which the Zr atom has already come out onto the surface, 6.4 Å from its site, and has 6 F as neighbours. An O and an F have also traded sites 8 Å from that atom, which gives 0.2 eV of that gain. The whole face can rebuild to a lower form. Its own record lists a doubt.", "r²SCAN+rVV10": 1.0, "HSE06-D3(BJ)": 0.83, "rev-vdW-DF2": 0.69, "RPBE": 0.23, "ωB97M-V": 1.13}, {"member": "fluorinated rutile SnO₂(110), with 9.3 F per nm²", "note": "[surface] + 2 PMe₃ → [vacancy] + SnF₄(PMe₃)₂. Its own record lists a doubt.", "r²SCAN+rVV10": 3.2, "HSE06-D3(BJ)": 3.14, "rev-vdW-DF2": 2.28, "RPBE": 1.01, "ωB97M-V": 3.52}, {"member": "fluorinated wurtzite ZnO(10-10), with 11.9 F per nm²", "note": "[surface] + 2 PMe₃ → [vacancy] + ZnF₂(PMe₃)₂. Around the vacancy, 1 of the surface's own O has changed site. That state's energy includes this, on which the methods can differ much. The whole face can rebuild to a lower form.", "r²SCAN+rVV10": 0.64, "HSE06-D3(BJ)": 0.64, "rev-vdW-DF2": 0.47, "RPBE": 0.21, "ωB97M-V": 0.84}, {"member": "fluorinated α-Al₂O₃(0001), with 10.2 F per nm²", "note": "[surface] + 2 PMe₃ → [vacancy] + AlF₃(PMe₃)₂. It starts from a rebuilt surface, 0.97 eV below the prepared one in r²SCAN+rVV10, in which the Al atom has moved 5.5 Å and has 3 F and 3 O as neighbours. Its own record lists a doubt.", "r²SCAN+rVV10": 2.12, "HSE06-D3(BJ)": 1.99, "rev-vdW-DF2": 1.82, "RPBE": 1.26, "ωB97M-V": 2.18}, {"member": "fluorinated α-Al₂O₃(0001), with 15.3 F per nm²", "note": "[surface] + 2 PMe₃ → [vacancy] + AlF₃(PMe₃)₂. Its own record lists a doubt.", "r²SCAN+rVV10": 2.53, "HSE06-D3(BJ)": 2.3, "rev-vdW-DF2": 1.94, "RPBE": 0.84, "ωB97M-V": 2.55}, {"member": "fluorinated β-Ga₂O₃(010), with 11.6 F per nm²", "note": "[surface] + 2 PMe₃ → [vacancy] + GaF₃(PMe₃)₂. In r²SCAN+rVV10 the vacancy can heal by 1.2 eV. The whole face can rebuild to a lower form.", "r²SCAN+rVV10": 2.33, "HSE06-D3(BJ)": 1.85, "rev-vdW-DF2": 1.66, "RPBE": 0.47, "ωB97M-V": 2.52}, {"member": "α-AlF₃(01-12) at its fivefold site", "note": "[surface] + 2 PMe₃ → [vacancy] + AlF₃(PMe₃)₂. In r²SCAN+rVV10 the vacancy can heal by 0.7 eV.", "r²SCAN+rVV10": 3.36, "HSE06-D3(BJ)": 2.93, "rev-vdW-DF2": 2.69, "RPBE": 1.63, "ωB97M-V": 3.35}, {"member": "α-AlF₃(01-12) at its sixfold site", "note": "[surface] + 2 PMe₃ → [vacancy] + AlF₃(PMe₃)₂. In r²SCAN+rVV10 the vacancy can heal by 0.8 eV.", "r²SCAN+rVV10": 3.43, "HSE06-D3(BJ)": 3.0, "rev-vdW-DF2": 2.75, "RPBE": 1.71, "ωB97M-V": 3.41}, {"member": "α-AlF₃(01-12) with one added AlF₃ unit", "note": "[surface] + 2 PMe₃ → [vacancy] + AlF₃(PMe₃)₂.", "r²SCAN+rVV10": 1.18, "HSE06-D3(BJ)": 0.89, "rev-vdW-DF2": 0.79, "RPBE": 0.21, "ωB97M-V": 1.2}, {"member": "α-AlF₃(11-20)", "note": "[surface] + 2 PMe₃ → [vacancy] + AlF₃(PMe₃)₂. In r²SCAN+rVV10 the vacancy can heal by 0.9 eV.", "r²SCAN+rVV10": 1.95, "HSE06-D3(BJ)": 1.61, "rev-vdW-DF2": 1.46, "ωB97M-V": 1.94}, {"member": "β-PbF₂(111)", "note": "[surface] + 2 PMe₃ → [vacancy] + PbF₂(PMe₃)₂. The whole face can rebuild to a lower form. Its own record lists a doubt.", "r²SCAN+rVV10": 1.19, "HSE06-D3(BJ)": 1.63, "rev-vdW-DF2": 1.91, "RPBE": 2.16, "ωB97M-V": 1.44}, {"member": "β-ZrF₄(-111)", "note": "[surface] + 2 PMe₃ → [vacancy] + ZrF₄(PMe₃)₂.", "r²SCAN+rVV10": 1.08, "HSE06-D3(BJ)": 0.79, "rev-vdW-DF2": 0.61, "ωB97M-V": 1.17}, {"member": "β-ZrF₄(100)", "note": "[surface] + 2 PMe₃ → [vacancy] + ZrF₄(PMe₃)₂.", "r²SCAN+rVV10": 1.79, "HSE06-D3(BJ)": 1.47, "rev-vdW-DF2": 1.15, "RPBE": -0.01, "ωB97M-V": 1.92}, {"member": "β-ZrF₄(100) with one added ZrF₄ unit", "note": "[surface] + 2 PMe₃ → [vacancy] + ZrF₄(PMe₃)₂. It starts from a rebuilt surface, 0.06 eV below the prepared one in r²SCAN+rVV10, in which the Zr atom has 6 F as neighbours. HSE06-D3(BJ), rev-vdW-DF2 and above all RPBE put the prepared surface below the rebuilt one, which shifts their values wherever only one side is rebuilt.", "r²SCAN+rVV10": 0.44, "HSE06-D3(BJ)": -0.09, "rev-vdW-DF2": -0.2, "ωB97M-V": 0.55}]}, {"quantity": "the energy of the whole removal from the bulk crystal, in eV", "methods_and_checks": ["A model of a step in thermal atomic layer etching. Materials and reagents are varied systematically, so this pair needn't be a known or workable etch. Each value is the energy of its equation's right side less the left, so a large positive one is a very unfavourable step. What isn't in square brackets is a gas. Each gas is the one written molecule, though some would condense or form dimers, as those of Al and Ga do strongly. Plane-wave PAW DFT, with no zero-point terms. Learned potentials proposed the structures, r²SCAN+rVV10 converged them, and any other method is a single point on those. RPBE has no dispersion term, so can put a state that dispersion binds, as it does a large adsorbed molecule, far too high. This sort of step hasn't been checked against measurements on surfaces. With two or more ligands on the atom, one search alone can miss a far lower form. "], "members": [{"member": "BaF₂(111)", "note": "[Ba's share of the crystal] + 2 PMe₃ → BaF₂(PMe₃)₂. It doesn't depend on the face.", "r²SCAN+rVV10": 2.83, "HSE06-D3(BJ)": 2.79, "rev-vdW-DF2": 2.62, "RPBE": 2.25, "ωB97M-V": 2.96}, {"member": "CaF₂(111)", "note": "[Ca's share of the crystal] + 2 PMe₃ → CaF₂(PMe₃)₂. It doesn't depend on the face.", "r²SCAN+rVV10": 2.95, "HSE06-D3(BJ)": 2.88, "rev-vdW-DF2": 2.63, "RPBE": 2.08, "ωB97M-V": 3.01}, {"member": "GaF₃(01-12) at its fivefold site", "note": "[Ga's share of the crystal] + 2 PMe₃ → GaF₃(PMe₃)₂. It doesn't depend on the face.", "r²SCAN+rVV10": 0.29, "HSE06-D3(BJ)": 0.03, "rev-vdW-DF2": -0.11, "RPBE": -0.6, "ωB97M-V": 0.37}, {"member": "GaF₃(01-12) with one added GaF₃ unit", "note": "[Ga's share of the crystal] + 2 PMe₃ → GaF₃(PMe₃)₂. It doesn't depend on the face.", "r²SCAN+rVV10": 0.29, "HSE06-D3(BJ)": 0.03, "rev-vdW-DF2": -0.11, "RPBE": -0.6, "ωB97M-V": 0.37}, {"member": "HfF₄(100)", "note": "[Hf's share of the crystal] + 2 PMe₃ → HfF₄(PMe₃)₂. It doesn't depend on the face.", "r²SCAN+rVV10": 0.95, "HSE06-D3(BJ)": 0.65, "rev-vdW-DF2": 0.47, "RPBE": -0.27, "ωB97M-V": 1.08}, {"member": "HfF₄(100) with one added HfF₄ unit", "note": "[Hf's share of the crystal] + 2 PMe₃ → HfF₄(PMe₃)₂. It doesn't depend on the face.", "r²SCAN+rVV10": 0.95, "HSE06-D3(BJ)": 0.65, "rev-vdW-DF2": 0.47, "RPBE": -0.27, "ωB97M-V": 1.08}, {"member": "InF₃(01-12)", "note": "[In's share of the crystal] + 2 PMe₃ → InF₃(PMe₃)₂. It doesn't depend on the face.", "r²SCAN+rVV10": 0.81, "HSE06-D3(BJ)": 0.56, "rev-vdW-DF2": 0.4, "RPBE": 0.01, "ωB97M-V": 0.86}, {"member": "LaF₃(0001)", "note": "[La's share of the crystal] + 2 PMe₃ → LaF₃(PMe₃)₂. It doesn't depend on the face.", "r²SCAN+rVV10": 2.95, "HSE06-D3(BJ)": 2.75, "rev-vdW-DF2": 2.48, "RPBE": 1.45, "ωB97M-V": 3.16}, {"member": "LiF(100)", "note": "[Li's share of the crystal] + 2 PMe₃ → LiF(PMe₃)₂. It doesn't depend on the face.", "r²SCAN+rVV10": 1.59, "HSE06-D3(BJ)": 1.69, "rev-vdW-DF2": 1.47, "RPBE": 1.33, "ωB97M-V": 1.61}, {"member": "MgF₂(110)", "note": "[Mg's share of the crystal] + 2 PMe₃ → MgF₂(PMe₃)₂. It doesn't depend on the face.", "r²SCAN+rVV10": 2.38, "HSE06-D3(BJ)": 2.25, "rev-vdW-DF2": 2.09, "RPBE": 1.7, "ωB97M-V": 2.38}, {"member": "NiF₂(110)", "note": "[Ni's share of the crystal] + 2 PMe₃ → NiF₂(PMe₃)₂. The Ni ion's spin changes, on which methods differ much. It doesn't depend on the face.", "r²SCAN+rVV10": 0.35, "HSE06-D3(BJ)": 0.55, "rev-vdW-DF2": -0.78, "RPBE": -0.82, "ωB97M-V": 0.84}, {"member": "ScF₃(100) at its fivefold site", "note": "[Sc's share of the crystal] + 2 PMe₃ → ScF₃(PMe₃)₂. It doesn't depend on the face. Its own record lists a doubt.", "HSE06-D3(BJ)": 1.46, "rev-vdW-DF2": 1.25, "RPBE": 0.93, "ωB97M-V": 1.68}, {"member": "ScF₃(100) at its sixfold site", "note": "[Sc's share of the crystal] + 2 PMe₃ → ScF₃(PMe₃)₂. It doesn't depend on the face. Its own record lists a doubt.", "HSE06-D3(BJ)": 1.46, "rev-vdW-DF2": 1.25, "RPBE": 0.93, "ωB97M-V": 1.68}, {"member": "SnF₄(001)", "note": "[Sn's share of the crystal] + 2 PMe₃ → SnF₄(PMe₃)₂. It doesn't depend on the face.", "HSE06-D3(BJ)": -0.85, "RPBE": -1.37, "ωB97M-V": -0.5}, {"member": "SrF₂(111)", "note": "[Sr's share of the crystal] + 2 PMe₃ → SrF₂(PMe₃)₂. It doesn't depend on the face.", "r²SCAN+rVV10": 3.12, "HSE06-D3(BJ)": 3.05, "rev-vdW-DF2": 2.84, "RPBE": 2.32, "ωB97M-V": 3.18}, {"member": "YF₃(010)", "note": "[Y's share of the crystal] + 2 PMe₃ → YF₃(PMe₃)₂. It doesn't depend on the face.", "r²SCAN+rVV10": 2.68, "HSE06-D3(BJ)": 2.38, "rev-vdW-DF2": 2.18, "RPBE": 1.19, "ωB97M-V": 2.81}, {"member": "ZnF₂(110)", "note": "[Zn's share of the crystal] + 2 PMe₃ → ZnF₂(PMe₃)₂. It doesn't depend on the face.", "HSE06-D3(BJ)": 0.62, "rev-vdW-DF2": 0.42, "RPBE": 0.07, "ωB97M-V": 0.89}, {"member": "ZnF₂(110) with one added ZnF₂ unit", "note": "[Zn's share of the crystal] + 2 PMe₃ → ZnF₂(PMe₃)₂. It doesn't depend on the face.", "HSE06-D3(BJ)": 0.62, "rev-vdW-DF2": 0.42, "RPBE": 0.07, "ωB97M-V": 0.89}, {"member": "α-AlF₃(01-12) at its fivefold site", "note": "[Al's share of the crystal] + 2 PMe₃ → AlF₃(PMe₃)₂. It doesn't depend on the face.", "HSE06-D3(BJ)": 0.84, "rev-vdW-DF2": 0.77, "RPBE": 0.21, "ωB97M-V": 1.14}, {"member": "α-AlF₃(01-12) at its sixfold site", "note": "[Al's share of the crystal] + 2 PMe₃ → AlF₃(PMe₃)₂. It doesn't depend on the face.", "HSE06-D3(BJ)": 0.84, "rev-vdW-DF2": 0.77, "RPBE": 0.21, "ωB97M-V": 1.14}, {"member": "α-AlF₃(01-12) with one added AlF₃ unit", "note": "[Al's share of the crystal] + 2 PMe₃ → AlF₃(PMe₃)₂. It doesn't depend on the face.", "HSE06-D3(BJ)": 0.84, "rev-vdW-DF2": 0.77, "RPBE": 0.21, "ωB97M-V": 1.14}, {"member": "α-AlF₃(11-20)", "note": "[Al's share of the crystal] + 2 PMe₃ → AlF₃(PMe₃)₂. It doesn't depend on the face.", "HSE06-D3(BJ)": 0.84, "rev-vdW-DF2": 0.77, "RPBE": 0.21, "ωB97M-V": 1.14}, {"member": "β-PbF₂(111)", "note": "[Pb's share of the crystal] + 2 PMe₃ → PbF₂(PMe₃)₂. It doesn't depend on the face. Its own record lists a doubt.", "r²SCAN+rVV10": 0.92, "HSE06-D3(BJ)": 0.89, "rev-vdW-DF2": 0.88, "ωB97M-V": 1.07}, {"member": "β-ZrF₄(-111)", "note": "[Zr's share of the crystal] + 2 PMe₃ → ZrF₄(PMe₃)₂. It doesn't depend on the face.", "r²SCAN+rVV10": 0.93, "HSE06-D3(BJ)": 0.66, "rev-vdW-DF2": 0.48, "RPBE": -0.28}, {"member": "β-ZrF₄(100)", "note": "[Zr's share of the crystal] + 2 PMe₃ → ZrF₄(PMe₃)₂. It doesn't depend on the face.", "r²SCAN+rVV10": 0.93, "HSE06-D3(BJ)": 0.66, "rev-vdW-DF2": 0.48, "RPBE": -0.28}, {"member": "β-ZrF₄(100) with one added ZrF₄ unit", "note": "[Zr's share of the crystal] + 2 PMe₃ → ZrF₄(PMe₃)₂. It doesn't depend on the face.", "r²SCAN+rVV10": 0.93, "HSE06-D3(BJ)": 0.66, "rev-vdW-DF2": 0.48, "RPBE": -0.28}]}]}